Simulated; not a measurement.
{"formula": "KBeScF6", "space_group": "P2_1/m", "property": "Bader charges", "method": {"name": "r²SCAN, with Bader's analysis of the density", "program": "our DFT code", "known_error": "In our tests on over 100 crystals, our DFT code's and VASP's mean charges of an element differed by 0.01 e in the median, and by about 0.3 e at most, in perchlorates, where our DFT code's match a calculation with all the electrons."}, "notes": ["Sites are numbered by element in the order of the structure's list, and are given only where an element's atoms differ by 0.05 e or more.", "A Bader charge is not an oxidation state: in a salt it's usually smaller, and in an alloy it also counts how the atoms share the space.", "Our own script averages the atoms' charges, and gives any maximum of the density on a bond between two like atoms of a non-metal or metalloid to those atoms.", "The remaining notes are on the crystal's structure and ground state.", "The gap of a halide in r²SCAN is typically 25 to 35% too narrow, by our tests."], "structure": {"cell": {"a": 6.322, "b": 5.476, "c": 6.654, "beta": 113.23}, "sites": [["K", "2e", 0.0648, 0.25, 0.2033], ["Be", "2e", 0.7666, 0.25, 0.54], ["Sc", "2e", 0.3954, 0.25, 0.8256], ["F", "2e", 0.5536, 0.25, 0.5942], ["F", "2e", 0.988, 0.25, 0.752], ["F", "4f", 0.2315, 0.5226, 0.6002], ["F", "4f", 0.3321, 0.4992, 0.0387]], "relaxed_in": "r²SCAN", "starting_structure": "a guess, made by putting other elements into another crystal's structure, and relaxing or resizing it with learned potentials"}, "values": {"mean_charges_e": {"K": 0.91, "Be": 1.78, "Sc": 2.29, "F": -0.83}, "charges_of_unlike_sites_e": {"F1": -0.85, "F2": -0.87, "F3": -0.85, "F4": -0.78}, "mean_basin_volumes_Å3": {"K": 17.6, "Be": 1.3, "Sc": 8.0, "F": 13.2}}, "ground_state": {"method": "r²SCAN", "program": "our DFT code", "energy_above_hull_meV_per_atom": 0, "magnetic_order": "none"}, "run_times": {"this_property": ["Our DFT code, r²SCAN single point with Bader charges (18 atoms, 192 k-points): 11 s on 16 vCPUs (Intel Xeon)."]}}